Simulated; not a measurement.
{"formula": "Fr2LiMnH6", "space_group": "P-3m1", "property": "altermagnetism and spin splitting", "method": {"name": "r²SCAN", "program": "dft", "known_error": "Its classing of a given order agreed with a second analysis for all 137 antiferromagnets in our tests, so it is as sure as the calculated order and structure."}, "notes": ["These values belong to the calculated collinear order, which may well not be the real one, and another order would have others.", "The values leave out spin–orbit coupling.", "The remaining notes are on the crystal's structure and ground state.", "Nearly all the compounds of Fr from which the hull is built are copies of like elements' compounds, so a missing competing phase is likelier than usual.", "r²SCAN can choose the wrong magnetic order, or give one to a crystal that really has none."], "caution": "The crystal's structure or ground state is in some doubt; see the notes after the results.", "values": {"is_altermagnet": false, "largest_spin_moment_within_a_sphere_μB": 1.59}, "structure": {"cell": {"a": 6.339, "c": 4.928}, "sites": [["Fr", "2d", "1/3", "2/3", 0.2356], ["Li", "1a", 0, 0, 0], ["Mn", "1b", 0, 0, 0.5], ["H", "6i", 0.1223, 0.8777, 0.7019]], "relaxed_in": "r²SCAN", "starting_structure": "a guess, made by putting other elements into another crystal's structure, with its cell estimated from like compounds, by learned potentials and a fit to DFT's volumes"}, "ground_state": {"method": "r²SCAN", "program": "dft", "energy_above_hull_meV_per_atom": 0, "magnetic_order": "antiferromagnetic", "kind_of_order_is_decided_in_this_method": false}, "notes_on_the_results": {"notes": ["In the calculated order, spins are parallel out to 4.93 Å, and opposed in 2/3 of the Mn–Mn pairs at 6.34 Å and in 2/3 at 8.03 Å. The real crystal's pattern can be another.", "It isn't an altermagnet, since a translation takes one spin's atoms to the other's, which makes the two spins' bands the same at every k-point. None of the orders that were searched is one.", "The remaining notes are on the crystal's structure and ground state.", "The magnetic order is undecided, since the lowest states are too close to rank with confidence.", "The gap depends on the order: in r²SCAN and on the same k-points, another state, with a net moment of 2.0 μB per formula unit, has a gap that is 0.06 eV narrower.", "A non-collinear magnetic order, of which none was calculated, is likely to be lower.", "Without a U, the gap in r²SCAN of a compound with moments on an open d shell can be several times too narrow."]}}